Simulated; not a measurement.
{"film": "amorphous In–Zn oxide (In:Zn = 2:1)", "defect": "one F in place of an O", "series": "F atoms in place of O in amorphous In–Zn oxide (In:Zn = 2:1), from site to site", "method": "Plane-wave PAW DFT in our DFT code, at the one k-point (¼, ¼, ¼) and at the film's own fixed lattice. r²SCAN found the structures, with the middle of a smooth cutoff at 330 eV in the searches and then at 540 eV. HSE06, DD-PBE0 and HISS are single points at those structures, at 510 eV. DD-PBE0 has 1/ε∞ = 0.246 of exact exchange, by the film's calculated ε∞, and HISS is a double range-separated hybrid. An even number of electrons was relaxed without spin, and then tested for a lower magnetic state in r²SCAN, but not in the hybrids. \"HSE06, relaxed\" is no single point, but has each structure converged again in HSE06. At each charge DFT relaxed starting structures about the site. Where a first round of those gave a form of the wanted sort, with an even number of electrons, a learned potential proposed more. The lowest form of that sort was taken, which needn't be the lowest in the cell. Where hops were searched, it then settled, step by step, into any lower minimum that it reaches with its charge kept, either over less than 0.2 eV or, if that minimum is no hop away, by a way no higher than its lowest hop. The film wasn't annealed about it. At +1 it's the ion F⁻ at the chosen O's site, or within 2.5 Å of it. At −1, r²SCAN searched for a form that traps two further electrons on metals, of which one lies within 4.2 Å of that site or of the ion. Where there is none, or the level (+1/−1) lies over the conduction edge, it's a shallow donor as far as this search shows, and any such trap is at most metastable. Its starts had the ion at or beside its site, so that form and level are for an ion that has had no time to diffuse away. Parting into a neutral vacancy and a distant ion is often lower, and is estimated apart, where both were calculated. That adds the vacancy's formation energy to that of the added ion that is its cell's lowest in r²SCAN, with no interaction or barrier. Charge 0 wasn't searched, since all three traps of one electron that we tested gave it to the band in a larger cell. A hop moves the defect by over 1.5 Å, or changes which anions are bonded to each other. It keeps its charge all the way, and in r²SCAN has a barrier back of at least 0.15 eV. Ways on which the charge leaves for a band weren't aimed at, and don't count. A move of under 2.5 Å counts only if the ion both loses a metal and gains one. Changing places with an O was hardly searched. A hop may only cross the void that it's in, and leaving that can take several times as much, so the lowest doesn't show how mobile it is. Its hops were aimed at places between the film's atoms. Most leave its own site vacant, though an O may move in. Those by way of a second vacancy, which may be far lower, weren't searched. A hop's barrier is r²SCAN's highest saddle over the start, with no zero-point energy or correction for images. Where it has several, those within 0.1 eV of that one were tested too, and some lower ones, as where its prefactor is large. Its rate adds the waiting time over any of them that lengthens the wait by a quarter or more in some method. An untested one may still be the slowest. A rate is along that one way, and counts no time in any minimum but the start. A hop's end may fall further. A single hop may be undone, so these aren't the activation energies of diffusion. Climbing-image nudged elastic bands (NEBs) ran towards the likeliest neighbouring minima. A saddle was sought at each hump, and any that converged was relaxed down both sides, until saddles, or NEBs with no hump, joined the two ends, or a few rounds had run. The lowest hops found are given, with each sort of end in turn. Rates are from harmonic transition-state theory with quantum modes and no thermal expansion, times Skodje and Truhlar's tunnelling factor for a parabolic barrier. A prefactor is one saddle's rate divided by exp(−barrier/kT), so it includes the zero-point energy, which the barrier leaves out. Every method's rate has r²SCAN's prefactor, in which any other mode within 15 cm⁻¹ of zero counts as 15. The modes are the whole cell's, at the lower cutoff. Structures and charges are r²SCAN's. A way that was still unjoined after a few rounds of NEBs was dropped, unless those put it under every joined hop, in which case more were run. In, Ga and Zn count as bonded to O, F or N within 2.65, 2.35 and 2.5 Å, and to Cl within 0.35 more. Two anions are bonded within 2.1 Å, or 2.3 with Cl. A metal's count of O leaves out an added O₂. Its bond to O is broken or made if it passes that length by 0.15 Å on both sides.", "film's_making": "The film is modelled by 8 cubic, periodic and stoichiometric cells of 168 atoms, with no surface and no hydrogen of their own. A learned potential cooled each from a melt, at 30 K/ps from 1,900 to 700 K, at no pressure. Most compositions were cooled more slowly, but those like this one then tend to crystallise. r²SCAN relaxed the cells to zero pressure, though a cube keeps a shear stress of about 1 GPa, and aged them: it put a vacancy (neutral, and +2) or a proton at each O, or a hydride beside each metal atom, relaxed, undid that and relaxed again, and kept any form that was over 0.04 eV lower with no O–O or metal–metal bond. A wider search can still find lower ones. A sputtered or ALD film isn't made so, and its structure may differ.", "known_errors": "At 14 sites of seven such defects in two compositions, r²SCAN's search was repeated with about twice the starts and paths. Two, of F and Cl in an O's place, found lower starts and hadn't ended. Of the others' 14 lowest barriers, eight stayed within 0.05 eV, and six fell, by 3 to 23%, so a lower hop is often missed. Converged again in cells four times as large, in r²SCAN at the lower cutoff, 13 barriers moved by 0.06 eV (root mean square; 4% of their mean), and one of them by about 20%. Another, which moves 26 atoms, didn't converge there. At the same structures, 94 r²SCAN barriers, none of them O₂'s, differed in VASP by 0.05 eV (root mean square; 4% of their mean), and the oxide ion's by 9%. Against the RPA at the same structures, 131 barriers of F, Cl, N₂ and the oxide ion differed by 8% in r²SCAN, 4% in HSE06, 5% in DD-PBE0 and 14% in HISS (root mean squares, over their mean of 1.3 eV). These defects' prefactors weren't tested, and nor was the harmonic approximation.", "lab_check": "We know of no measured barrier or rate that is surely this defect's, so these values are unchecked.", "cell": {"atoms": "In48 Zn24 O96", "side_Å": 12.98, "film's_density_g/cm³": 6.48}, "site": "cell 5, site 156 (In4), an O that was chosen at random, apart from its cell's others", "charges": [{"charge": "+1", "start": {"it_is": "a fluoride ion", "its_anions": [{"atom": "F", "its_metals_(and_how_many_O_each_has)": "In at 2.08 Å (4 O), In at 2.25 Å (5 O)", "Bader_charge_e": -0.8}]}, "search": "18 relaxations at neighbouring places, 17 NEBs and 9 saddles, some of which may be the same", "hops": [{"hop": "F moves to another place", "its_move_Å": 1.75, "its_metals": {"kept": "In", "lost": "In", "gained": "InZn"}, "from_its_site_at_the_start_and_the_end_Å": [0.5, 1.7], "an_O_ends_within_1_Å_of_where_it_was": true, "saddles_on_the_way": 1, "film's_change": {"furthest_move": "O by 1.90 Å", "move_over_0.5_Å": "2 O, 1 F and 1 In", "bonds_broken": "2 In–O", "bonds_made": "1 In–O"}, "saddle": {"its_unstable_mode_moves_most": "O", "its_anions": [{"atom": "F", "its_metals_(and_how_many_O_each_has)": "In at 2.05 Å (4 O), In at 2.39 Å (5 O), Zn at 2.41 Å (4 O), In at 2.53 Å (5 O)", "Bader_charge_e": -0.79}], "moving_O's_metals": "In at 2.03 Å (5 O), In at 2.04 Å (5 O)", "atoms_within_3.5_Å_of_the_moving_O_xyz": "O 0.00 0.00 0.00; In 0.65 0.58 1.83; In -0.50 -1.89 -0.57; F -2.39 -0.55 0.44; In -2.36 1.42 -0.11; O 0.15 2.65 1.36; O 1.37 -1.88 -1.99; O 2.74 1.05 1.20; O -1.11 0.53 3.04; O -1.53 -2.79 1.09; In -1.80 -1.41 2.60; O -1.34 2.94 -1.26; O 2.67 1.13 -1.94", "imaginary_wavenumber_cm⁻¹": 110}, "end": {"it_is": "a fluoride ion", "its_anions": [{"atom": "F", "its_metals_(and_how_many_O_each_has)": "In at 2.09 Å (4 O), Zn at 2.24 Å (4 O), In at 2.35 Å (5 O)", "Bader_charge_e": -0.8}]}, "end_over_the_start_eV": {"r²SCAN": 1.27, "HSE06": 1.3, "DD-PBE0": 1.31, "HISS": 1.41}, "barrier_eV": {"r²SCAN": 1.62, "HSE06": 1.63, "DD-PBE0": 1.63, "HISS": 1.68, "HSE06, relaxed": 1.63}, "barrier's_range_across_methods": {"eV": 0.06, "percent_of_their_mean": 4}, "zero-point_change_eV": 0.01, "rates": {"100 °C": {"prefactor_THz": 5.5, "log10_of_the_rate_per_second": {"r²SCAN": -9.1, "HSE06": -9.3, "DD-PBE0": -9.3, "HISS": -9.9, "HSE06, relaxed": -9.3}, "range_in_decades": 0.8}, "250 °C": {"prefactor_THz": 6.0, "log10_of_the_rate_per_second": {"r²SCAN": -2.8, "HSE06": -2.9, "DD-PBE0": -2.9, "HISS": -3.4, "HSE06, relaxed": -2.9}, "range_in_decades": 0.6}, "400 °C": {"prefactor_THz": 6.2, "log10_of_the_rate_per_second": {"r²SCAN": 0.7, "HSE06": 0.6, "DD-PBE0": 0.6, "HISS": 0.2, "HSE06, relaxed": 0.6}, "range_in_decades": 0.5}}, "notes": ["At the end, relaxing in HSE06 led to another structure, with a move of 0.6 Å, so that has no value."]}], "barriers_of_the_other_hops_that_were_found,_in_r²SCAN_at_the_lower_cutoff_eV": [2.63, 3.03], "notes": ["r²SCAN's search also met a minimum 0.46 eV under the start, with the defect 3.0 Å away and 2 of the atoms moved by over 0.5 Å."]}], "note_on_the_runs": "A run of rough relaxations has up to four, with the time of all and the steps of the longest.", "run_times": ["rough r²SCAN relaxations of a search, in our DFT code, 5 runs (168 atoms): 497 to 1,760 s each on 4 vCPUs (AMD EPYC, AMD EPYC 9755, Intel Xeon).", "rough r²SCAN bands, with their saddles and descents, in our DFT code, 17 runs (168 atoms): 376 to 3,892 s each on 4 vCPUs (AMD EPYC, AMD EPYC 9755, Intel Xeon).", "r²SCAN saddle search and single point, in our DFT code (168 atoms): 289 s on 8 vCPUs (AMD EPYC).", "single points in HSE06, DD-PBE0, HISS, with the search for lower states, in our DFT code, 2 runs (168 atoms): 48 to 76 s each on one H100.", "HSE06 saddle search and single point, in our DFT code (168 atoms): 29 s on one H100.", "r²SCAN relaxation and single point, in our DFT code (168 atoms): 351 s on 8 vCPUs (Intel Xeon).", "HSE06 relaxation and single point, in our DFT code (168 atoms): 27 s on one H100.", "the whole cell's rough r²SCAN force constants, by finite differences, in our DFT code, 2 runs (168 atoms): 197 to 215 s each on one H100."]}